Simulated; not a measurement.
{"formula": "FrP2IO8", "space_group": "C2/m", "property": "Bader charges", "method": {"name": "r²SCAN, with Bader's analysis of the density", "program": "our DFT code", "known_error": "In our tests on over 100 crystals, our DFT code's and VASP's mean charges of an element differed by 0.01 e in the median, and by about 0.3 e at most, in perchlorates, where our DFT code's match a calculation with all the electrons."}, "notes": ["Sites are numbered by element in the order of the structure's list, and are given only where an element's atoms differ by 0.05 e or more.", "A Bader charge is not an oxidation state: in a salt it's usually smaller, and in an alloy it also counts how the atoms share the space.", "Our own script averages the atoms' charges, and gives any maximum of the density on a bond between two like atoms of a non-metal or metalloid to those atoms.", "The values leave out spin–orbit coupling.", "The remaining notes are on the crystal's structure and ground state.", "Nearly all the compounds of Fr from which the hull is built are copies of like elements' compounds, so a missing competing phase is likelier than usual.", "The gap in r²SCAN is typically 20 to 30% too narrow, by our tests.", "With spin–orbit coupling a gap in r²SCAN is usually too narrow, so it needn't be nearer the real one than the gap without."], "values": {"mean_charges_e": {"Fr": 0.94, "P": 3.84, "I": 2.83, "O": -1.43}, "charges_of_unlike_sites_e": {"O1": -1.41, "O2": -1.54, "O3": -1.39}, "mean_basin_volumes_Å3": {"Fr": 41.6, "P": 3.0, "I": 12.6, "O": 16.6}}, "structure": {"cell": {"a": 8.34, "b": 5.359, "c": 9.167, "beta": 96.59}, "sites": [["Fr", "2a", 0, 0, 0], ["P", "4i", 0.3769, 0, 0.6843], ["I", "2c", 0, 0, 0.5], ["O", "4i", 0.248, 0, 0.5458], ["O", "4i", 0.3164, 0, 0.8297], ["O", "8j", 0.0137, 0.2654, 0.334]], "relaxed_in": "r²SCAN", "starting_structure": "a guess, made by putting other elements into another crystal's structure, with its cell estimated from like compounds, by learned potentials and a fit to DFT's volumes"}, "ground_state": {"method": "r²SCAN", "program": "our DFT code", "energy_above_hull_meV_per_atom": 25, "magnetic_order": "none"}, "notes_on_the_results": {"notes": ["The basins leave out 5% of the cell, where the density is under 0.001 electrons per bohr³."]}, "run_times": {"this_property": ["Our DFT code, r²SCAN single point with Bader charges (12 atoms, 196 k-points): 54 s on 4 vCPUs (Intel Xeon)."]}}